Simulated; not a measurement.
{"material": "R-3m B(01-12) on Pbca HfO₂(001)", "family": "junctions of semiconductors and insulators", "design": {"substrate": "HfO2 Pbca", "film": "B", "fit": 1}, "method": "One abrupt interface between two stoichiometric slabs in vacuum, at 0 K, with the film strained to the substrate. Indices are on the axes of each space group's standard setting. Each crystal was relaxed beforehand in r²SCAN+rVV10 in VASP. The learned potential PET-MAD ranked its faces and endings, and with D3 chose the arrangement, and but for magnetic metals and some other magnets set the film's thinning and inner displacements and each slab's far face, which DFT holds as they are. r²SCAN+rVV10 in our DFT code (PAW, 480 eV, dipole correction) relaxed up to 6 Å on each side of the interface, and the same atoms of each slab alone, for up to three pairs of endings. The values are those of the pair with the highest work of separation less the cost of its two cuts, which is the potential's less what the bare slabs gain in DFT. Band edges are those of the unstrained bulk crystals in HSE06, plus any spin–orbit shift from r²SCAN in VASP, lined up by the atoms' potentials in each slab's middle, and followed to the interface along any field there.", "check_against_measurements": {"summary": "The valence offsets were compared with published measurements on 103 pairs, whatever face was measured, and the conduction offsets on 40, many of them derived from measured gaps. They were 0.91 and 0.93 eV off (root mean square). Half of the valence offsets were within 0.38 eV, but 19 missed by over 1 eV, and the worst by 3.9 eV. Sorted afterwards, those with a face that is said to be made neutral by a partly filled plane, or with a warning of a field, did no better than predicting no change, and those with a gap of over 6 eV were about 1.2 eV off. The work and the dipole are unchecked. About a fifth of the library was added after this comparison: most of its magnets, ordered alloys and semimetals, every crystal of over 24 atoms, and those with Pr, Nd or a noble gas.", "properties": {"valence offset": {"bar": "missed, with a mean error in a change of 0.92 eV, against a bar of 0.35 and 1.76 for predicting no change", "least_change_taken_as_resolved": "0.95 eV"}, "conduction offset": {"bar": "missed, with a mean error in a change of 0.70 eV, against a bar of 0.35 and 1.42 for predicting no change", "least_change_taken_as_resolved": "0.95 eV"}}}, "known_limit": "Our DFT code often warns that a k-mesh, which is shifted off Γ, lacks the crystal's symmetry. For 107 bulk crystals with that warning, the HSE06 gaps were within 0.1 eV of VASP's. Its effect on the slabs is untested.", "warnings": ["Nothing tests how far the two crystals would react in time, or whether this interface could be grown. Other faces, endings or oxygen contents can give very different values."], "caution": "Some of these results are doubtful; see the notes after them.", "substrate": {"formula": "HfO2", "space_group": "Pbca", "lattice_lengths_A": [5.037, 9.968, 5.214], "face": "(001)", "cells_in_the_ending": 1, "outer_planes_before_relaxing": "O₂, O₂ at 0.6 Å, Hf₂ at 1.1 Å, Hf₂ at 1.4 Å (the cut goes through a plane of O₄, and leaves it partly filled, with O₂)", "on_the_relaxed_bare_face": "each element's outermost atom lies at a depth of 0.0 Å for O and 1.0 Å for Hf", "hse06_gap_eV": 6.01, "r2scan_rvv10_gap_without_spin_orbit_coupling_eV": 4.88, "spin_orbit_coupling_included": true, "bare_ionisation_energy_eV": 9.21, "bare_electron_affinity_eV": 3.2}, "film": {"formula": "B", "space_group": "R-3m", "lattice_lengths_A": [4.896, 4.896, 12.508], "face": "(01-12)", "cells_in_the_ending": 1, "outer_planes_before_relaxing": "B, B₂ at 0.4 Å, B₂ at 1.0 Å, B₂ at 1.6 Å", "note": "The lattice lengths are the unstrained crystal's, and the bare levels the strained film's.", "hse06_gap_eV": 2.05, "r2scan_rvv10_gap_without_spin_orbit_coupling_eV": 1.59, "spin_orbit_coupling_included": false, "bare_ionisation_energy_eV": 5.47, "bare_electron_affinity_eV": 3.41}, "fit": "2 cells of B(01-12) on 1 of HfO₂(001), with [01-1-1] along [100], in 50.2 Å² and 204 atoms; the film is strained by +1.8% and +0.0% in the plane and −0.3% along its normal", "values": {"valence_offset_eV": 3.69, "conduction_offset_eV": -0.27, "work_of_separation_J_per_m2": 2.58, "shortest_distance_across_A": 1.41, "interface_dipole_eV": -0.06, "alignment": "straddling (type I), with the lower conduction edge in B and the higher valence edge in B"}, "standard_errors": {}, "definitions": {"valence_offset_eV": "The film's valence edge less the substrate's.", "conduction_offset_eV": "The film's conduction edge less the substrate's.", "work_of_separation_J_per_m2": "The energy to part the interface into two relaxed slabs, with the film still strained.", "shortest_distance_across_A": "The shortest distance between an atom of the substrate and one of the film.", "interface_dipole_eV": "How far joining raises the film's levels against the substrate's, from where a common vacuum level puts them."}, "search": ["the learned potential PET-MAD, with D3's dispersion, relaxed 32 placings, and has a work of separation of 2.76 J/m² for this one", "HfO₂ ends, before relaxing and in one cell of its face, in O₂, O₂ at 0.6 Å, Hf₂ at 1.1 Å, Hf₂ at 1.4 Å (the cut goes through a plane of O₄, and leaves it partly filled, with O₂)", "B ends, before relaxing and in one cell of its face, in B, B₂ at 0.4 Å, B₂ at 1.0 Å, B₂ at 1.6 Å"], "other_endings": [], "bonding": "shortest distance across 1.41 Å (B–O, the film's atom first); contacts within 1.17 times their covalent radii and 0.7 Å of both atoms' shortest: B–O 6.0 per nm² at 1.41–1.48 Å, B–Hf 8.0 per nm² at 2.64–2.95 Å", "structure": {"cell_A": [[5.037, 0.0, 0.0], [0.0, 9.968, 0.0], [0.0, 0.0, 50.4]], "symbols": "O O O O Hf Hf Hf Hf O O O O O O O O Hf Hf Hf Hf O O O O O O O O Hf Hf Hf Hf O O O O O O O O Hf Hf Hf Hf O O O O O O O O Hf Hf Hf Hf O O O O O O O O Hf Hf Hf Hf O O O O O O O O Hf Hf Hf Hf O O O O B B B B B B B B B B B B B B B B B B B B B B B B B B B B B B B B B B B B B B B B B B B B B B B B B B B B B B B B B B B B B B B B B B B B B B B B B B B B B B B B B B B B B B B B B B B B B B B B B B B B B B B B B B B B B B B B B B B B B B B B", "substrate_atoms": 84, "positions_from_the_learned_potential_A": [[2.62, 4.96, 7.4], [4.93, 9.94, 7.41], [2.21, 7.79, 7.67], [0.31, 2.81, 7.67], [3.79, 3.78, 8.43], [3.77, 8.76, 8.43], [1.55, 6.2, 8.6], [0.97, 1.21, 8.61], [2.9, 2.09, 9.01], [4.66, 7.07, 9.01], [2.6, 4.78, 9.91], [4.96, 9.77, 9.91], [0.09, 4.8, 9.73], [2.43, 9.78, 9.73], [0.43, 2.19, 10.37], [2.1, 7.17, 10.37], [3.87, 6.12, 10.88], [3.69, 1.14, 10.88], [1.3, 3.84, 11.26], [1.22, 8.82, 11.26], [4.45, 7.86, 11.76], [3.11, 2.87, 11.76], [0.05, 5.19, 12.31], [2.47, 0.21, 12.31], [2.57, 5.25, 12.48], [4.99, 0.27, 12.48], [1.86, 7.89, 13.06], [0.66, 2.9, 13.06], [3.81, 3.84, 13.52], [3.75, 8.82, 13.52], [1.23, 6.13, 13.89], [1.29, 1.15, 13.89], [3.18, 2.08, 14.35], [4.37, 7.07, 14.35], [2.51, 4.75, 14.95], [0.01, 9.73, 14.95], [5.02, 4.75, 15.07], [2.53, 9.73, 15.07], [0.66, 2.08, 15.67], [1.86, 7.07, 15.67], [3.75, 6.13, 16.13], [3.81, 1.15, 16.13], [1.29, 3.84, 16.5], [1.23, 8.82, 16.5], [4.37, 7.89, 16.96], [3.18, 2.9, 16.96], [0.01, 5.22, 17.55], [2.51, 0.23, 17.55], [2.53, 5.22, 17.68], [5.02, 0.23, 17.68], [1.86, 7.89, 18.27], [0.66, 2.9, 18.27], [3.81, 3.84, 18.74], [3.75, 8.82, 18.74], [1.23, 6.13, 19.1], [1.29, 1.15, 19.1], [3.18, 2.08, 19.56], [4.37, 7.07, 19.56], [2.49, 4.75, 20.15], [0.03, 9.69, 20.2], [5.01, 4.78, 20.35], [2.54, 9.74, 20.32], [0.64, 2.09, 20.88], [1.89, 7.11, 20.89], [3.73, 6.19, 21.37], [3.83, 1.12, 21.32], [1.27, 3.85, 21.68], [1.24, 8.82, 21.76], [4.5, 7.81, 22.39], [3.13, 2.86, 22.11], [5.03, 5.26, 22.9], [2.5, 0.23, 22.83], [2.51, 5.21, 22.76], [5.04, 0.22, 22.89], [2.07, 7.79, 23.53], [0.6, 2.9, 23.48], [3.75, 3.71, 23.84], [3.74, 8.96, 24.1], [1.19, 6.17, 24.25], [1.34, 1.19, 24.32], [2.98, 2.19, 24.74], [4.9, 7.66, 25.24], [2.5, 4.79, 25.06], [4.73, 0.5, 25.35], [1.08, 9.16, 43.0], [2.44, 0.01, 42.65], [2.44, 8.35, 42.65], [0.99, 0.79, 42.11], [0.99, 7.57, 42.1], [0.03, 9.17, 41.66], [3.45, 9.16, 41.55], [2.49, 7.69, 41.05], [2.49, 0.67, 41.06], [0.92, 8.29, 40.44], [0.92, 0.07, 40.43], [2.43, 9.17, 40.05], [3.46, 1.69, 39.69], [4.97, 7.56, 39.3], [4.97, 0.81, 39.3], [3.38, 8.13, 38.66], [3.38, 0.24, 38.66], [2.42, 6.67, 38.21], [0.76, 1.69, 38.07], [4.83, 0.22, 37.61], [4.83, 8.12, 37.62], [3.26, 0.81, 36.96], [3.27, 7.55, 36.96], [4.78, 1.69, 36.58], [0.78, 9.16, 36.19], [2.3, 0.08, 35.82], [2.29, 8.28, 35.81], [0.73, 0.66, 35.16], [0.72, 7.71, 35.15], [4.8, 9.16, 34.71], [3.14, 9.17, 34.57], [2.17, 7.7, 34.11], [2.17, 0.64, 34.12], [0.6, 8.29, 33.46], [0.61, 0.07, 33.45], [2.13, 9.17, 33.08], [3.15, 1.68, 32.69], [4.68, 7.55, 32.32], [4.67, 0.8, 32.31], [3.11, 8.13, 31.65], [3.1, 0.24, 31.65], [2.14, 6.67, 31.21], [0.48, 1.69, 31.07], [4.54, 0.23, 30.62], [4.55, 8.12, 30.62], [2.97, 0.81, 29.97], [2.97, 7.56, 29.97], [4.48, 1.68, 29.57], [0.47, 9.15, 29.21], [1.99, 0.07, 28.85], [2.01, 8.3, 28.83], [0.42, 0.63, 28.19], [0.45, 7.72, 28.16], [4.53, 9.14, 27.71], [2.88, 9.18, 27.58], [1.95, 7.63, 27.18], [1.91, 0.77, 27.2], [0.49, 8.26, 26.44], [0.42, 0.03, 26.49], [2.01, 9.25, 26.08], [1.08, 4.18, 43.0], [2.44, 4.99, 42.65], [2.44, 3.37, 42.65], [0.99, 5.77, 42.11], [0.99, 2.58, 42.1], [0.03, 4.18, 41.66], [3.45, 4.18, 41.55], [2.49, 2.71, 41.05], [2.49, 5.65, 41.06], [0.92, 3.31, 40.44], [0.92, 5.05, 40.43], [2.43, 4.18, 40.05], [3.46, 6.67, 39.69], [4.97, 2.57, 39.3], [4.97, 5.79, 39.3], [3.38, 3.15, 38.66], [3.38, 5.22, 38.66], [2.42, 1.69, 38.21], [0.76, 6.67, 38.07], [4.83, 5.21, 37.61], [4.83, 3.14, 37.62], [3.26, 5.79, 36.96], [3.27, 2.57, 36.96], [4.78, 6.68, 36.58], [0.78, 4.17, 36.19], [2.3, 5.06, 35.82], [2.29, 3.3, 35.81], [0.73, 5.64, 35.16], [0.72, 2.73, 35.15], [4.8, 4.18, 34.71], [3.14, 4.18, 34.57], [2.17, 2.72, 34.11], [2.17, 5.63, 34.12], [0.6, 3.3, 33.46], [0.61, 5.06, 33.45], [2.13, 4.19, 33.08], [3.15, 6.67, 32.69], [4.68, 2.57, 32.32], [4.67, 5.79, 32.31], [3.11, 3.15, 31.65], [3.1, 5.22, 31.65], [2.14, 1.69, 31.21], [0.48, 6.67, 31.07], [4.54, 5.22, 30.63], [4.54, 3.14, 30.62], [2.96, 5.8, 29.98], [2.96, 2.56, 29.97], [4.48, 6.67, 29.58], [0.43, 4.19, 29.26], [1.93, 5.05, 28.9], [1.94, 3.32, 28.86], [0.37, 5.67, 28.22], [0.38, 2.74, 28.18], [4.48, 4.2, 27.7], [2.84, 4.2, 27.69], [1.87, 2.6, 27.19], [1.86, 5.82, 27.29], [0.47, 3.43, 26.58], [0.38, 5.07, 26.53], [1.93, 4.33, 26.27]], "relaxed_positions_A": [[2.62, 4.96, 7.4], [4.93, 9.94, 7.41], [2.21, 7.79, 7.67], [0.31, 2.81, 7.67], [3.79, 3.78, 8.43], [3.77, 8.76, 8.43], [1.55, 6.2, 8.6], [0.97, 1.21, 8.61], [2.9, 2.09, 9.01], [4.66, 7.07, 9.01], [2.6, 4.78, 9.91], [4.96, 9.77, 9.91], [0.09, 4.8, 9.73], [2.43, 9.78, 9.73], [0.43, 2.19, 10.37], [2.1, 7.17, 10.37], [3.87, 6.12, 10.88], [3.69, 1.14, 10.88], [1.3, 3.84, 11.26], [1.22, 8.82, 11.26], [4.45, 7.86, 11.76], [3.11, 2.87, 11.76], [0.05, 5.19, 12.31], [2.47, 0.21, 12.31], [2.57, 5.25, 12.48], [4.99, 0.27, 12.48], [1.86, 7.89, 13.06], [0.66, 2.9, 13.06], [3.81, 3.84, 13.52], [3.75, 8.82, 13.52], [1.23, 6.13, 13.89], [1.29, 1.15, 13.89], [3.18, 2.08, 14.35], [4.37, 7.07, 14.35], [2.51, 4.75, 14.95], [0.01, 9.73, 14.95], [5.02, 4.75, 15.07], [2.53, 9.73, 15.07], [0.66, 2.08, 15.67], [1.86, 7.07, 15.67], [3.75, 6.13, 16.13], [3.81, 1.15, 16.13], [1.29, 3.84, 16.5], [1.23, 8.82, 16.5], [4.37, 7.89, 16.96], [3.18, 2.9, 16.96], [0.01, 5.22, 17.55], [2.51, 0.23, 17.55], [2.53, 5.22, 17.68], [5.02, 0.23, 17.68], [1.86, 7.89, 18.27], [0.66, 2.9, 18.27], [3.81, 3.84, 18.74], [3.75, 8.82, 18.74], [1.23, 6.13, 19.1], [1.29, 1.15, 19.1], [3.18, 2.08, 19.56], [4.37, 7.07, 19.56], [2.49, 4.75, 20.13], [0.03, 9.7, 20.17], [5.0, 4.78, 20.35], [2.55, 9.73, 20.31], [0.65, 2.08, 20.86], [1.88, 7.1, 20.86], [3.74, 6.2, 21.38], [3.83, 1.12, 21.34], [1.28, 3.86, 21.69], [1.25, 8.81, 21.77], [4.48, 7.84, 22.35], [3.15, 2.89, 22.07], [5.04, 5.29, 22.91], [2.51, 0.24, 22.81], [2.52, 5.21, 22.75], [5.05, 0.22, 22.88], [2.08, 7.78, 23.49], [0.6, 2.89, 23.44], [3.75, 3.73, 23.84], [3.73, 8.98, 24.1], [1.19, 6.18, 24.29], [1.34, 1.21, 24.33], [3.02, 2.17, 24.67], [4.87, 7.63, 25.21], [2.42, 4.7, 25.03], [4.74, 0.48, 25.35], [1.02, 9.13, 43.03], [2.38, -0.03, 42.68], [2.38, 8.31, 42.68], [0.93, 0.75, 42.14], [0.93, 7.53, 42.13], [-0.03, 9.13, 41.69], [3.39, 9.13, 41.58], [2.43, 7.66, 41.09], [2.43, 0.63, 41.09], [0.86, 8.25, 40.47], [0.86, 0.03, 40.46], [2.37, 9.13, 40.08], [3.4, 1.65, 39.72], [4.91, 7.52, 39.33], [4.91, 0.77, 39.33], [3.32, 8.1, 38.69], [3.32, 0.2, 38.69], [2.36, 6.64, 38.24], [0.7, 1.65, 38.1], [4.76, 0.19, 37.64], [4.77, 8.08, 37.65], [3.2, 0.77, 36.99], [3.21, 7.51, 36.99], [4.72, 1.66, 36.61], [0.71, 9.12, 36.22], [2.24, 0.04, 35.85], [2.23, 8.24, 35.84], [0.67, 0.62, 35.19], [0.66, 7.68, 35.19], [4.74, 9.13, 34.74], [3.07, 9.13, 34.6], [2.11, 7.66, 34.14], [2.11, 0.61, 34.15], [0.54, 8.25, 33.49], [0.55, 0.04, 33.49], [2.06, 9.13, 33.11], [3.09, 1.64, 32.72], [4.61, 7.51, 32.35], [4.61, 0.77, 32.34], [3.04, 8.1, 31.69], [3.04, 0.2, 31.68], [2.08, 6.64, 31.24], [0.42, 1.65, 31.1], [4.49, 0.19, 30.64], [4.49, 8.09, 30.64], [2.92, 0.77, 29.99], [2.93, 7.52, 29.98], [4.45, 1.64, 29.6], [0.46, 9.11, 29.19], [1.98, 0.03, 28.84], [2.0, 8.25, 28.81], [0.42, 0.58, 28.19], [0.44, 7.67, 28.15], [4.52, 9.09, 27.7], [2.87, 9.14, 27.56], [1.93, 7.59, 27.14], [1.89, 0.72, 27.19], [0.45, 8.22, 26.43], [0.39, -0.01, 26.49], [1.98, 9.21, 26.06], [1.02, 4.14, 43.03], [2.38, 4.95, 42.68], [2.38, 3.33, 42.68], [0.93, 5.73, 42.14], [0.93, 2.55, 42.13], [-0.03, 4.15, 41.69], [3.39, 4.14, 41.58], [2.43, 2.67, 41.09], [2.43, 5.61, 41.09], [0.86, 3.27, 40.47], [0.86, 5.02, 40.46], [2.37, 4.14, 40.08], [3.4, 6.64, 39.72], [4.91, 2.54, 39.33], [4.91, 5.75, 39.33], [3.32, 3.11, 38.69], [3.32, 5.19, 38.69], [2.36, 1.65, 38.24], [0.7, 6.64, 38.1], [4.76, 5.17, 37.64], [4.77, 3.1, 37.65], [3.2, 5.76, 36.99], [3.21, 2.53, 36.99], [4.72, 6.64, 36.61], [0.71, 4.14, 36.22], [2.24, 5.02, 35.85], [2.23, 3.26, 35.84], [0.67, 5.6, 35.19], [0.66, 2.69, 35.19], [4.74, 4.14, 34.74], [3.07, 4.14, 34.6], [2.11, 2.68, 34.14], [2.11, 5.59, 34.15], [0.54, 3.27, 33.49], [0.55, 5.02, 33.49], [2.06, 4.15, 33.11], [3.09, 6.63, 32.72], [4.61, 2.53, 32.35], [4.61, 5.75, 32.34], [3.04, 3.11, 31.69], [3.04, 5.19, 31.68], [2.08, 1.65, 31.24], [0.42, 6.64, 31.1], [4.48, 5.19, 30.65], [4.48, 3.1, 30.64], [2.92, 5.76, 30.0], [2.92, 2.52, 29.99], [4.45, 6.63, 29.62], [0.4, 4.16, 29.26], [1.91, 5.01, 28.89], [1.92, 3.28, 28.87], [0.35, 5.63, 28.23], [0.36, 2.7, 28.22], [4.46, 4.17, 27.76], [2.83, 4.16, 27.67], [1.85, 2.56, 27.17], [1.84, 5.77, 27.27], [0.44, 3.39, 26.61], [0.35, 5.01, 26.53], [1.9, 4.27, 26.27]], "largest_force_eV_per_A": 0.046}, "notes_on_the_results": {"warnings": ["HfO₂'s bare levels, and so the dipole, are those of its partly filled plane, and may be far from a real surface's. So may the line-up, where the crystals hardly bond."]}, "run_times": ["structure search with the learned potential PET-MAD and D3 (204 atoms): 523 s on 16 vCPUs (AMD EPYC).", "r²SCAN+rVV10 potentials and edges of a bulk crystal in our DFT code, 2 runs (12 to 24 atoms): 4 to 12 s each on 16 vCPUs (AMD EPYC, Intel Xeon).", "HSE06 band edges of a bulk crystal in our DFT code (24 atoms): 25 s on 60 vCPUs (AMD EPYC).", "HSE06 band edges of a bulk crystal in our DFT code (12 atoms): 7 s on 16 vCPUs (Intel Xeon).", "r²SCAN+rVV10 relaxation of a slab in our DFT code, 3 runs (84 to 204 atoms): 56 to 694 s each on 16 vCPUs (AMD EPYC).", "r²SCAN+rVV10 single point of a slab in our DFT code, 3 runs (84 to 204 atoms): 24 to 146 s each on 16 vCPUs (AMD EPYC)."]}